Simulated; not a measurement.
{"material": "Fm-3m LaS(100) on Fm-3m Mg₂Sn(111)", "family": "metals on semiconductors and insulators", "design": {"substrate": "Mg2Sn", "film": "LaS", "fit": 1}, "method": "One abrupt interface between two stoichiometric slabs in vacuum, at 0 K, with the film strained to the substrate. Indices are on the axes of each space group's standard setting. Each crystal was relaxed beforehand in r²SCAN+rVV10 in VASP. The learned potential PET-MAD ranked its faces and endings, and with D3 chose the arrangement, and but for magnetic metals and some other magnets set the film's thinning and inner displacements and each slab's far face, which DFT holds as they are. r²SCAN+rVV10 in our DFT code (PAW, 480 eV, dipole correction) relaxed up to 6 Å on each side of the interface, and the same atoms of each slab alone, for up to three pairs of endings. The values are those of the pair with the highest work of separation less the cost of its two cuts, which is the potential's less what the bare slabs gain in DFT. Band edges are those of the unstrained bulk crystals in HSE06, plus any spin–orbit shift from r²SCAN in VASP, lined up by the atoms' potentials in each slab's middle, and followed to the interface along any field there.", "check_against_measurements": {"summary": "The barriers were compared with published measurements on 249 pairs, whatever face was measured and with a pair's two barriers related by its measured gap, and were 0.45 eV off for electrons and 0.53 for holes (root mean square), with the largest misses on wide gaps. Their differences between two substrates under one metal beat predicting none, though for electrons only narrowly without the gaps of over 5 eV, but those between two metals on one substrate didn't: they were 0.44 eV off against 0.38, though 70% of those measured at 0.2 eV or more had the right sign. The works were compared with those of 62 pairs, mostly from liquid drops on ceramics or glass and then raised by 28% (the median by which the solid metals' calculated surface energies exceed their liquids' measured surface tensions), and were 0.76 J/m² too high on average, most of all on nitrides, SiC and diamond, and their differences were worse than predicting none (1.04 against 0.54 J/m²). The dipole is unchecked. Where two metals' barriers were calculated to differ by 0.65 eV or more, the measured difference was typically a third of that, so a ranking of metals is the calculation's, and may not hold in real contacts. The 25 electron barriers that were calculated at 0.6 eV or less, with 1.5 eV or more for holes, were 0.5 eV too low on average. About a fifth of the library was added after this comparison: most of its magnets, ordered alloys and semimetals, every crystal of over 24 atoms, and those with Pr, Nd or a noble gas. Eleven electron barriers with those metals, seven of them Cr's, were then 0.77 eV off, or 0.43 without Cr on BN, which was 2.2 eV too low. Three more were stopped unfinished.", "properties": {"electron barrier": {"bar": "missed, with an error in a change of substrate of 0.63 eV, against a bar of 0.40 and 1.31 for predicting no change", "least_change_taken_as_resolved": "0.65 eV"}, "hole barrier": {"bar": "missed, with an error in a change of substrate of 0.80 eV, against a bar of 0.40 and 1.71 for predicting no change", "least_change_taken_as_resolved": "0.8 eV"}}, "failed": {"a barrier's change between two metals on one substrate": "an error of 0.44 eV, against a bar of 0.40 and 0.38 for predicting no change", "work of separation": "an error in a change of 1.04 J/m², against a bar of 0.45 and 0.54 for predicting no change"}}, "warnings": ["Nothing tests how far the two crystals would react in time, or whether this interface could be grown. Other faces, endings or oxygen contents can give very different values."], "caution": "Some of these results are doubtful; see the notes after them.", "substrate": {"formula": "Mg2Sn", "space_group": "Fm-3m", "lattice_lengths_A": [6.737, 6.737, 6.737], "face": "(111)", "cells_in_the_ending": 1, "outer_planes_before_relaxing": "Mg, Sn at 1.0 Å, Mg at 1.9 Å", "on_the_relaxed_bare_face": "each element's outermost atom lies at a depth of 0.0 Å for Mg and 0.6 Å for Sn", "hse06_gap_eV": 0.04, "r2scan_rvv10_gap_without_spin_orbit_coupling_eV": 0.2, "spin_orbit_coupling_included": true, "bare_ionisation_energy_eV": 3.21, "bare_electron_affinity_eV": 3.17}, "film": {"formula": "LaS", "space_group": "Fm-3m", "lattice_lengths_A": [5.866, 5.866, 5.866], "face": "(100)", "cells_in_the_ending": 1, "outer_planes_before_relaxing": "LaS, LaS at 2.9 Å", "on_the_relaxed_bare_face": "each element's outermost atom lies at a depth of 0.0 Å for S and 0.3 Å for La", "note": "The lattice lengths are the unstrained crystal's, and the bare levels the strained film's.", "bare_work_function_eV": 2.02}, "fit": "8 cells of LaS(100) on 7 of Mg₂Sn(111), with [01-1] along [1-21], in 137.6 Å² and 190 atoms; the film is strained by +0.5% and −0.5% in the plane and +0.2% along its normal", "values": {"electron_barrier_eV": -0.09, "hole_barrier_eV": 0.13, "work_of_separation_J_per_m2": 0.98, "shortest_distance_across_A": 2.54, "interface_dipole_eV": -1.06}, "standard_errors": {"electron_barrier_eV": 0.2, "hole_barrier_eV": 0.2, "interface_dipole_eV": 0.2}, "definitions": {"electron_barrier_eV": "The substrate's conduction edge less the Fermi level.", "hole_barrier_eV": "The Fermi level less the substrate's valence edge.", "work_of_separation_J_per_m2": "The energy to part the interface into two relaxed slabs, with the film still strained.", "shortest_distance_across_A": "The shortest distance between an atom of the substrate and one of the film.", "interface_dipole_eV": "How far joining raises the film's levels against the substrate's, from where a common vacuum level puts them.", "standard_errors": "Rough allowances for tied endings, a field in a slab, charge in r²SCAN's bands or a semimetal's gap on the k-mesh. They aren't statistical, and leave out the method's own error."}, "search": ["the learned potential PET-MAD, with D3's dispersion, relaxed 32 placings, and has a work of separation of 1.00 J/m² for this one", "Mg₂Sn ends, before relaxing and in one cell of its face, in Mg, Sn at 1.0 Å, Mg at 1.9 Å", "LaS ends, before relaxing and in one cell of its face, in LaS, LaS at 2.9 Å"], "other_endings": [], "bonding": "shortest distance across 2.54 Å (S–Mg, the film's atom first); contacts within 1.17 times their covalent radii and 0.7 Å of both atoms' shortest: S–Mg 3.6 per nm² at 2.54–2.88 Å, La–Mg 4.4 per nm² at 3.29–3.53 Å, La–Sn 5.1 per nm² at 3.46–3.73 Å", "structure": {"cell_A": [[0.0, 8.252, 0.0], [-16.674, -4.126, 0.0], [0.0, 0.0, 46.08]], "symbols": "Mg Sn Mg Mg Sn Mg Mg Sn Mg Mg Sn Mg Mg Sn Mg Mg Sn Mg Mg Sn Mg Mg Sn Mg Mg Sn Mg Mg Sn Mg Mg Sn Mg Mg Sn Mg Mg Sn Mg Mg Sn Mg Mg Sn Mg Mg Sn Mg Mg Sn Mg Mg Sn Mg Mg Sn Mg Mg Sn Mg Mg Sn Mg Mg Sn Mg Mg Sn Mg Mg Sn Mg Mg Sn Mg Mg Sn Mg Mg Sn Mg Mg Sn Mg Mg Sn Mg Mg Sn Mg Mg Sn Mg Mg Sn Mg Mg Sn Mg Mg Sn Mg Mg Sn Mg Mg Sn Mg Mg Sn Mg Mg Sn Mg Mg Sn Mg Mg Sn Mg Mg Sn Mg Mg Sn Mg La S La S La S La S La S La S La S La S La S La S La S La S La S La S La S La S La S La S La S La S La S La S La S La S La S La S La S La S La S La S La S La S", "substrate_atoms": 126, "positions_from_the_learned_potential_A": [[-14.29, -0.0, 6.79], [-11.91, 1.37, 7.44], [-14.29, 2.75, 8.53], [-11.91, 1.37, 10.41], [-14.29, 2.75, 11.42], [-14.29, -0.0, 12.39], [-14.29, 2.75, 14.33], [-14.29, -0.0, 15.31], [-11.91, 1.38, 16.28], [-14.29, -0.0, 18.22], [-11.91, 1.38, 19.2], [-14.29, 2.75, 20.17], [-11.91, 1.38, 22.11], [-14.29, 2.75, 23.09], [-14.3, 0.01, 24.05], [-14.29, 2.81, 25.96], [-14.38, 0.03, 26.97], [-12.12, 1.46, 27.79], [-9.53, -0.0, 6.79], [-7.15, 1.37, 7.44], [-9.53, 2.75, 8.53], [-7.14, 1.37, 10.41], [-9.53, 2.75, 11.42], [-9.53, -0.0, 12.39], [-9.53, 2.75, 14.33], [-9.53, -0.0, 15.31], [-7.15, 1.38, 16.28], [-9.53, -0.0, 18.22], [-7.15, 1.38, 19.2], [-9.53, 2.75, 20.17], [-7.15, 1.38, 22.11], [-9.53, 2.75, 23.09], [-9.54, -0.0, 24.07], [-9.52, 2.79, 25.92], [-9.67, 0.03, 27.0], [-7.4, 1.48, 27.74], [-11.91, 4.13, 6.79], [-9.53, 5.5, 7.44], [-11.91, -1.38, 8.53], [-9.53, 5.5, 10.41], [-11.91, -1.38, 11.42], [-11.91, 4.13, 12.39], [-11.91, -1.38, 14.33], [-11.91, 4.13, 15.31], [-9.53, 5.5, 16.28], [-11.91, 4.13, 18.22], [-9.53, 5.5, 19.2], [-11.91, -1.38, 20.17], [-9.53, 5.5, 22.11], [-11.91, -1.38, 23.09], [-11.89, 4.12, 24.07], [-11.91, -1.34, 25.93], [-11.77, 4.16, 27.0], [-9.31, 5.59, 27.8], [-4.76, -0.0, 6.79], [-2.38, 1.37, 7.44], [-4.76, 2.75, 8.53], [-2.38, 1.37, 10.41], [-4.76, 2.75, 11.42], [-4.76, -0.0, 12.39], [-4.76, 2.75, 14.33], [-4.76, -0.0, 15.31], [-2.38, 1.38, 16.28], [-4.76, -0.0, 18.22], [-2.38, 1.38, 19.2], [-4.76, 2.75, 20.17], [-2.38, 1.38, 22.11], [-4.76, 2.75, 23.09], [-4.76, -0.01, 24.13], [-4.81, 2.76, 25.94], [-4.83, 0.03, 27.15], [-2.39, 1.45, 27.42], [-7.14, 4.13, 6.79], [-4.76, 5.5, 7.44], [-7.14, -1.38, 8.53], [-4.76, 5.5, 10.41], [-7.15, -1.38, 11.42], [-7.15, 4.13, 12.39], [-7.15, -1.38, 14.33], [-7.15, 4.13, 15.31], [-4.76, 5.5, 16.28], [-7.15, 4.13, 18.22], [-4.76, 5.5, 19.2], [-7.15, -1.38, 20.17], [-4.76, 5.5, 22.11], [-7.15, -1.38, 23.09], [-7.13, 4.13, 24.05], [-7.14, -1.32, 25.96], [-7.06, 4.16, 26.97], [-4.68, 5.54, 27.82], [-16.67, 4.13, 6.79], [-14.29, -2.75, 7.44], [-16.67, -1.38, 8.53], [-14.29, -2.75, 10.41], [0.0, 2.75, 11.42], [0.0, 0.0, 12.39], [0.0, 2.75, 14.33], [0.0, 0.0, 15.31], [-14.29, -2.75, 16.28], [0.0, 0.0, 18.22], [-14.29, -2.75, 19.2], [0.0, 2.75, 20.17], [-14.29, -2.75, 22.11], [-0.0, 2.75, 23.09], [-16.67, 4.12, 24.13], [-16.63, -1.36, 25.94], [-16.62, -4.09, 27.16], [-14.04, -2.65, 27.74], [-2.38, 4.13, 6.79], [-0.0, 5.5, 7.44], [-2.38, 6.87, 8.53], [-16.67, 1.37, 10.41], [-2.38, 6.88, 11.42], [-2.38, 4.13, 12.39], [-2.38, 6.88, 14.33], [-2.38, 4.13, 15.31], [-0.0, 5.5, 16.28], [-2.38, 4.13, 18.22], [0.0, 5.5, 19.2], [-2.38, 6.88, 20.17], [0.0, 5.5, 22.11], [-2.38, 6.88, 23.09], [-2.38, 4.12, 24.04], [-2.38, 6.88, 25.96], [-2.39, 4.15, 26.93], [-0.08, 5.53, 27.82], [-0.29, 5.81, 39.04], [-14.88, -0.38, 39.29], [-14.88, -0.38, 36.25], [-0.29, 5.81, 36.24], [-0.29, 5.81, 33.34], [-14.88, -0.38, 33.29], [-14.85, -0.39, 30.34], [-0.31, 5.76, 30.39], [-0.29, 1.68, 39.04], [-14.88, 3.75, 39.29], [-14.88, 3.74, 36.25], [-0.29, 1.68, 36.24], [-0.29, 1.68, 33.37], [-14.89, 3.74, 33.27], [-14.96, 3.72, 30.36], [-0.3, 1.7, 30.5], [-4.46, 5.81, 39.04], [-2.37, 3.75, 39.29], [-2.37, 3.74, 36.25], [-4.46, 5.81, 36.24], [-4.45, 5.81, 33.34], [-2.37, 3.75, 33.27], [-2.38, 3.69, 30.29], [-4.44, 5.76, 30.39], [-4.46, 1.68, 39.04], [-2.37, -0.38, 39.29], [-2.37, -0.38, 36.25], [-4.46, 1.68, 36.24], [-4.45, 1.68, 33.37], [-2.37, -0.38, 33.2], [-2.38, -0.37, 30.18], [-4.46, 1.7, 30.5], [-8.63, 5.81, 39.04], [-6.54, 3.75, 39.29], [-6.54, 3.74, 36.25], [-8.63, 5.81, 36.24], [-8.63, 5.81, 33.34], [-6.54, 3.75, 33.29], [-6.58, 3.74, 30.34], [-8.66, 5.78, 30.36], [-8.63, 1.68, 39.04], [-6.54, -0.38, 39.29], [-6.54, -0.38, 36.25], [-8.63, 1.68, 36.24], [-8.61, 1.68, 33.33], [-6.53, -0.38, 33.28], [-6.47, -0.4, 30.36], [-8.58, 1.68, 30.38], [-12.8, -2.44, 39.04], [-10.71, 3.75, 39.29], [-10.71, 3.74, 36.25], [-12.79, -2.44, 36.24], [-12.8, -2.45, 33.34], [-10.71, 3.75, 33.28], [-10.79, 3.74, 30.35], [-12.85, -2.44, 30.38], [-12.8, 1.68, 39.04], [-10.71, -0.38, 39.29], [-10.71, -0.38, 36.25], [-12.79, 1.68, 36.24], [-12.79, 1.68, 33.34], [-10.71, -0.38, 33.28], [-10.64, -0.39, 30.35], [-12.77, 1.66, 30.36]], "relaxed_positions_A": [[-14.29, -0.0, 6.79], [-11.91, 1.37, 7.44], [-14.29, 2.75, 8.53], [-11.91, 1.37, 10.41], [-14.29, 2.75, 11.42], [-14.29, 0.0, 12.39], [-14.29, 2.75, 14.33], [-14.29, 0.0, 15.31], [-11.91, 1.38, 16.28], [-14.29, 0.0, 18.22], [-11.91, 1.38, 19.2], [-14.29, 2.75, 20.17], [-11.91, 1.38, 22.11], [-14.29, 2.75, 23.09], [-14.3, 0.0, 24.06], [-14.28, 2.81, 25.99], [-14.36, 0.05, 27.0], [-12.09, 1.48, 27.86], [-9.53, -0.0, 6.79], [-7.15, 1.37, 7.44], [-9.53, 2.75, 8.53], [-7.14, 1.37, 10.41], [-9.53, 2.75, 11.42], [-9.53, 0.0, 12.39], [-9.53, 2.75, 14.33], [-9.53, 0.0, 15.31], [-7.15, 1.38, 16.28], [-9.53, 0.0, 18.22], [-7.15, 1.38, 19.2], [-9.53, 2.75, 20.17], [-7.15, 1.38, 22.11], [-9.53, 2.75, 23.09], [-9.55, -0.0, 24.08], [-9.52, 2.8, 25.96], [-9.65, 0.05, 27.03], [-7.36, 1.5, 27.82], [-11.91, 4.13, 6.79], [-9.53, 5.5, 7.44], [-11.91, -1.38, 8.53], [-9.53, 5.5, 10.41], [-11.91, -1.38, 11.42], [-11.91, 4.13, 12.39], [-11.91, -1.38, 14.33], [-11.91, 4.13, 15.31], [-9.53, 5.5, 16.28], [-11.91, 4.13, 18.22], [-9.53, 5.5, 19.2], [-11.91, -1.38, 20.17], [-9.53, 5.5, 22.11], [-11.91, -1.38, 23.09], [-11.89, 4.12, 24.08], [-11.91, -1.33, 25.96], [-11.79, 4.18, 27.04], [-9.34, 5.6, 27.86], [-4.76, -0.0, 6.79], [-2.38, 1.37, 7.44], [-4.76, 2.75, 8.53], [-2.38, 1.37, 10.41], [-4.76, 2.75, 11.42], [-4.76, 0.0, 12.39], [-4.76, 2.75, 14.33], [-4.76, 0.0, 15.31], [-2.38, 1.38, 16.28], [-4.76, 0.0, 18.22], [-2.38, 1.38, 19.2], [-4.76, 2.75, 20.17], [-2.38, 1.38, 22.11], [-4.76, 2.75, 23.09], [-4.77, -0.0, 24.12], [-4.78, 2.78, 25.98], [-4.83, 0.06, 27.13], [-2.38, 1.49, 27.61], [-7.14, 4.13, 6.79], [-4.76, 5.5, 7.44], [-7.14, -1.38, 8.53], [-4.76, 5.5, 10.41], [-7.15, -1.38, 11.42], [-7.15, 4.13, 12.39], [-7.15, -1.38, 14.33], [-7.15, 4.13, 15.31], [-4.76, 5.5, 16.28], [-7.15, 4.13, 18.22], [-4.76, 5.5, 19.2], [-7.15, -1.38, 20.17], [-4.76, 5.5, 22.11], [-7.15, -1.38, 23.09], [-7.13, 4.13, 24.06], [-7.16, -1.31, 25.99], [-7.08, 4.18, 27.0], [-4.7, 5.57, 27.86], [-16.67, 4.13, 6.79], [-14.29, -2.75, 7.44], [-16.67, -1.38, 8.53], [-14.29, -2.75, 10.41], [0.0, 2.75, 11.42], [0.0, 0.0, 12.39], [0.0, 2.75, 14.33], [0.0, 0.0, 15.31], [-14.29, -2.75, 16.28], [0.0, 0.0, 18.22], [-14.29, -2.75, 19.2], [0.0, 2.75, 20.17], [-14.29, -2.75, 22.11], [0.0, 2.75, 23.09], [-16.67, 4.12, 24.12], [-16.65, -1.34, 25.98], [-16.61, -4.06, 27.13], [-14.08, -2.63, 27.82], [-2.38, 4.13, 6.79], [-0.0, 5.5, 7.44], [-2.38, 6.87, 8.53], [-16.67, 1.37, 10.41], [-2.38, 6.88, 11.42], [-2.38, 4.13, 12.39], [-2.38, 6.88, 14.33], [-2.38, 4.13, 15.31], [0.0, 5.5, 16.28], [-2.38, 4.13, 18.22], [0.0, 5.5, 19.2], [-2.38, 6.88, 20.17], [0.0, 5.5, 22.11], [-2.38, 6.88, 23.09], [-2.38, 4.13, 24.05], [-2.38, 6.93, 25.99], [-2.38, 4.19, 26.96], [-0.06, 5.56, 27.86], [-0.29, 5.79, 39.07], [-14.88, -0.4, 39.32], [-14.88, -0.4, 36.27], [-0.29, 5.79, 36.26], [-0.28, 5.79, 33.36], [-14.88, -0.4, 33.34], [-14.86, -0.42, 30.43], [-0.3, 5.75, 30.38], [-0.29, 1.67, 39.07], [-14.88, 3.73, 39.32], [-14.88, 3.73, 36.27], [-0.29, 1.67, 36.26], [-0.3, 1.66, 33.37], [-14.88, 3.72, 33.33], [-14.94, 3.73, 30.43], [-0.28, 1.69, 30.49], [-4.46, 5.79, 39.07], [-2.38, 3.73, 39.32], [-2.37, 3.73, 36.27], [-4.46, 5.79, 36.26], [-4.47, 5.79, 33.36], [-2.38, 3.73, 33.32], [-2.37, 3.66, 30.38], [-4.45, 5.75, 30.38], [-4.46, 1.67, 39.07], [-2.38, -0.4, 39.32], [-2.37, -0.4, 36.27], [-4.46, 1.67, 36.26], [-4.45, 1.66, 33.37], [-2.38, -0.41, 33.28], [-2.37, -0.37, 30.33], [-4.47, 1.69, 30.49], [-8.63, 5.79, 39.07], [-6.54, 3.73, 39.32], [-6.54, 3.73, 36.27], [-8.63, 5.79, 36.26], [-8.64, 5.78, 33.35], [-6.54, 3.73, 33.34], [-6.57, 3.7, 30.43], [-8.64, 5.78, 30.37], [-8.63, 1.67, 39.07], [-6.54, -0.4, 39.32], [-6.54, -0.4, 36.27], [-8.63, 1.67, 36.26], [-8.62, 1.66, 33.34], [-6.54, -0.4, 33.32], [-6.49, -0.4, 30.43], [-8.62, 1.67, 30.4], [-12.8, -2.46, 39.07], [-10.71, 3.73, 39.32], [-10.71, 3.73, 36.27], [-12.8, -2.46, 36.26], [-12.81, -2.47, 33.34], [-10.72, 3.72, 33.34], [-10.76, 3.72, 30.45], [-12.81, -2.45, 30.4], [-12.8, 1.67, 39.07], [-10.71, -0.4, 39.32], [-10.71, -0.4, 36.27], [-12.8, 1.67, 36.26], [-12.78, 1.66, 33.35], [-10.71, -0.4, 33.34], [-10.67, -0.4, 30.45], [-12.78, 1.65, 30.37]], "largest_force_eV_per_A": 0.016}, "notes_on_the_results": {"known_limit": "Against measurements of liquid metals on crystals with a gap, this method's works of separation did worse than predicting no change. They are those of ideal, clean faces, and can be many times the measured ones, above all on diamond, SiC and nitrides. Our DFT code often warns that a k-mesh, which is shifted off Γ, lacks the crystal's symmetry. For 107 bulk crystals with that warning, the HSE06 gaps were within 0.1 eV of VASP's. Its effect on the slabs is untested. ", "warnings": ["r²SCAN all but closes Mg₂Sn's gap, so its edges are less sure.", "The Fermi level has reached r²SCAN's own conduction band, whose carriers hold it back, so the barriers are less sure. The edges are read just behind the relaxed atoms.", "A negative barrier's size isn't reliable, since the edges were corrected after the charge had settled, and the k-mesh misses the band's extremum. It means that there is little or no barrier, and that the other is about the gap."]}, "run_times": ["structure search with the learned potential PET-MAD and D3 (190 atoms): 136 s on 16 vCPUs (AMD EPYC).", "r²SCAN+rVV10 potentials and edges of a bulk crystal in our DFT code (3 atoms): 4 s on 16 vCPUs (AMD EPYC).", "HSE06 band edges of a bulk crystal in our DFT code (3 atoms): 6 s on 16 vCPUs (AMD EPYC).", "r²SCAN+rVV10 relaxation of a slab in our DFT code, 3 runs (64 to 190 atoms): 80 to 547 s each on 16 vCPUs (AMD EPYC, Intel Xeon).", "r²SCAN+rVV10 single point of a slab in our DFT code, 3 runs (64 to 190 atoms): 81 to 504 s each on 16 vCPUs (Intel Xeon)."]}